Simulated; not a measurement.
{"formula": "Ba3Rh", "space_group": "C2/m", "property": "orbital make-up of the electronic states", "method": {"name": "r²SCAN+rVV10, with Löwdin's projections of the states", "program": "our DFT code", "known_error": "In our tests on 61 crystals, our DFT code and VASP agreed within 0.05 eV on a centre and 1 point on a share nine times in ten, but another choice of orbitals often changes a share by 10 to 60% of itself, and typically moves a centre by 0.1 eV, or by 0.3 for an early metal's d and 0.7 for a metal's p."}, "notes": ["Our DFT code projects the states on free atoms' orbitals, made orthogonal by Löwdin's method, and our own script averages over energy, so counts and shares are approximate."], "caution": "Some of these results are doubtful; see the notes after them.", "structure": {"cell": {"a": 7.757, "b": 13.459, "c": 7.74, "beta": 109.66}, "sites": [["Ba", "4i", 0.2269, 0, 0.2337], ["Ba", "8j", 0.2496, 0.175, 0.7709], ["Rh", "4g", 0, 0.1669, 0]], "relaxed_in": "r²SCAN+rVV10", "starting_structure": "a guess, made by putting other elements into another crystal's structure, and relaxing or resizing it with learned potentials"}, "values": {"filled_shells": null, "shares_at_the_fermi_level_percent": null}, "ground_state": {"method": "r²SCAN+rVV10", "program": "our DFT code", "energy_above_hull_meV_per_atom": 0, "magnetic_order": "ferromagnetic", "kind_of_order_is_decided_in_this_method": false}, "notes_on_the_results": {"notes": ["A run for this analysis departs from the ground state's: a moment differs by 0.19 μB. So one of the two isn't converged, or they are in different states. For that reason its figures, which follow, don't count as the crystal's values. Filled states per atom, of the shells that this analysis covers, with their centre, and in brackets their mean energies around the 10% and the 90% mark: Ba 5p, 6.0 electrons at −14.00 eV (−14.25 to −13.81); Rh 4d, 9.1 electrons at −1.74 eV (−2.10 to −1.50). Energies are from the Fermi level, and states are counted down to −12 eV, or −17 for Ba 5p. A shell may have gaps between its marks, and a little weight in a distant band can pull either one far out.", "A run for this analysis departs from the ground state's: a moment differs by 0.19 μB. So one of the two isn't converged, or they are in different states. For that reason its figures, which follow, don't count as the crystal's values. States at the Fermi level, per eV and per atom of each element: Ba 5d 0.726 and Rh 4d 0.102. So the states there are 70% Ba 5d, 3% Rh 4d and 27% in other orbitals. The d shell of Ba is wide enough to take in part of its neighbours' states, so its share can be too high. All the states, of both spins, per eV and atom: 0.778 at the Fermi level. Below it they average 0.940 over 0.3 eV and 0.779 over 1.5 eV, and above it 0.681 and 1.035. Within 1.5 eV of the Fermi level, and averaged over about 0.1 eV, that density is highest (3.51) at the lower end of that range. It is lowest (0.42) at +0.35 eV.", "The remaining notes are on the crystal's structure and ground state.", "The magnetic order is undecided, since no order with opposed spins was tried. DFT often gives a metal weak moments that the real one lacks, so this one's may not be real."]}, "run_times": {"this_property": ["Our DFT code, r²SCAN+rVV10 single point with density of states, 4 runs (8 atoms, 900-point k-mesh for the density of states, spin-polarised): from 3.8 min (180 k-points) to 12 min (648 k-points) on 16 vCPUs, summing to 26 min.", "Of these, the runs added for the analysis of the shells (methods run: r²SCAN+rVV10) used 2.9 vCPU-hours.", "Of these, the runs added for the analysis of the Fermi level (methods run: r²SCAN+rVV10) used 4.1 vCPU-hours.", "A calculation may also rest on runs that weren't added for it."]}}